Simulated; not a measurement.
{"title": "Ordered monolayers of R–OH (R = phenyl) on bare Co(0001)", "method": "Plane-wave PAW DFT in VASP 6.6.1, at 0 K with no vibrations. rev-vdW-DF2 relaxed the structures, and r²SCAN+rVV10, optB88-vdW and BEEF-vdW are single points on those. The three vdW-DFs use VASP's recommended PAW datasets at 500 eV, and r²SCAN+rVV10 harder ones at 600 eV. The single points have real-space projectors, a dipole correction and on a metal a finer mesh of k-points than the relaxations. Smearing is Gaussian, of 0.15 eV on a metal and otherwise 0.03, and energies are extrapolated to none. At each density, rigid molecules with extended chains were packed from random starts, the learned potential PET-MAD-S with D3 relaxed and varied the best of those, and DFT relaxed the lowest few. The free molecule is the lowest of up to four conformers, with its chain extended. Where a layer seemed to lie too high it had a further start, which was built from a like layer with another tail or on a like face, or came from a longer search on the potential. Further searches started with a ring lying flat on the face, and at each density also with an upright molecule beside it. That one was free to leave the face. The face is a ferromagnet, with collinear spins.", "known_errors": "This kind of calculation missed our marks against measured monolayers, each of which was compared at its measured density, or else at the one with the lowest energy per molecule. For 33 layers the change of work function was off by 0.5 to 0.6 eV (69 to 87%, by the functional), mostly too negative, which is about as poor as guessing one value. Only 8 of those were measured from a clean face, and there rev-vdW-DF2 was off by 0.4 eV (56%). The tilts of 22 were off by 23° (109%), mostly too large. The thicknesses of 13 were off by 18%, and the densities of 18 by 19%, both mostly too small. The energies are unchecked. A second, harder search of 55 random layers found a packing over 0.1 eV lower for 3 of them, by up to 0.3 eV (16%). It moved their changes of work function, which depend strongly on the packing, by about 0.14 eV (12%) on average, and by up to 1.6 eV. Finer k-points moved 16 layers' energies by at most 0.02 eV (0.3% on average). The layer is a perfect crystal with at most three molecules in its cell, on a flat face. So small a cell can space the heads unevenly, which overstates a layer's crowding. A real layer has disordered chains, domains and pinholes, and may rebuild the face, as thiolates do on Cu, Ag and Au by binding adatoms. The search started from the stated form of the head, with acidic protons free to move, so another form may be lower. No barrier to forming the layer, or to its falling apart, was calculated. The energies leave out the entropy that a gas loses on binding, and any solvent, so they don't by themselves say which density forms. ", "face": {"name": "bare Co(0001)", "made": "The slab was cut from the bulk crystal, with 4 atomic layers. The lowest 2 are held at the bulk's places. It keeps the lattice constants of r²SCAN+rVV10, and was relaxed again in each layer's own cell."}, "molecule": {"formula": "C₆H₆O", "smiles": "Oc1ccccc1", "R": "phenyl"}, "equation": "R–OH → RO* + ½ H₂", "notation": "* marks what is on the face, and a negative energy is downhill from the clean face and the gas. A tilt is from the face's normal, and the thickness runs from the clean face's highest atom to each molecule's highest, both other than H, and is averaged over the cell's molecules. The change of work function is that of the vacuum level over the face, against that under the slab. The change of moment is the whole cell's spin less the clean slab's, and is uncertain by about 0.2 μB, a third of a thiolate's.", "layers": [{"molecules_per_nm²": 4.76, "area_per_molecule_Å²": 21.0, "molecules_in_the_cell": 2, "k_points": "4×10, and 3×7 in r²SCAN+rVV10", "energy_of_the_equation_per_molecule_eV": {"rev-vdW-DF2": -1.06, "r²SCAN+rVV10": -1.2, "optB88-vdW": -1.25, "BEEF-vdW": -0.64}, "energy_per_area_in_rev-vdW-DF2_eV_per_nm²": -5.1, "change_of_work_function_eV": {"rev-vdW-DF2": -1.38, "r²SCAN+rVV10": -1.4, "optB88-vdW": -1.31, "BEEF-vdW": -1.19}, "change_of_moment_per_molecule_μB": {"rev-vdW-DF2": 0.1, "r²SCAN+rVV10": 0.2, "optB88-vdW": 0.1, "BEEF-vdW": 0.1}, "work_function_of_the_clean_slab_eV": {"rev-vdW-DF2": 5.23, "r²SCAN+rVV10": 5.12, "optB88-vdW": 5.23, "BEEF-vdW": 5.14}, "tilt_of_each_tail_degrees": [6, 6], "thickness_Å": 5.6, "each_molecule's_bonds_to_the_face_Å": ["O–Co 2.00, O–Co 2.01, O–Co 2.04", "O–Co 2.00, O–Co 2.01, O–Co 2.04"], "packings_relaxed_with_the_potential": 64, "DFT's_other_packings_above_it_eV_per_molecule": [0.01, 0.06]}, {"molecules_per_nm²": 3.81, "area_per_molecule_Å²": 26.3, "molecules_in_the_cell": 2, "k_points": "5×7, and 4×5 in r²SCAN+rVV10", "energy_of_the_equation_per_molecule_eV": {"rev-vdW-DF2": -1.34, "r²SCAN+rVV10": -1.31, "optB88-vdW": -1.33, "BEEF-vdW": -0.45}, "energy_per_area_in_rev-vdW-DF2_eV_per_nm²": -5.1, "change_of_work_function_eV": {"rev-vdW-DF2": -1.37, "r²SCAN+rVV10": -1.41, "optB88-vdW": -1.33, "BEEF-vdW": -1.16}, "change_of_moment_per_molecule_μB": {"rev-vdW-DF2": -0.9, "r²SCAN+rVV10": -0.1, "optB88-vdW": -1.0, "BEEF-vdW": -0.7}, "work_function_of_the_clean_slab_eV": {"rev-vdW-DF2": 5.23, "r²SCAN+rVV10": 5.11, "optB88-vdW": 5.24, "BEEF-vdW": 5.14}, "tilt_of_each_tail_degrees": [89, 10], "thickness_Å": 3.8, "each_molecule's_bonds_to_the_face_Å": ["O–Co 1.99, C–Co 2.02, C–Co 2.04, C–Co 2.07, C–Co 2.23, C–Co 2.28, C–Co 2.36, C–Co 2.39", "O–Co 2.01, O–Co 2.02, O–Co 2.14"], "packings_relaxed_with_the_potential": 65, "DFT's_other_packings_above_it_eV_per_molecule": [0.35], "doubts": ["Some of these results are doubtful; see the notes after them."], "notes_on_the_results": {"doubts": ["A ring has leant over, and binds the metal through its own carbons, so its values are unlike an upright layer's, which in BEEF-vdW is often the lower."]}}, {"molecules_per_nm²": 3.17, "area_per_molecule_Å²": 31.5, "molecules_in_the_cell": 2, "k_points": "4×7, and 3×5 in r²SCAN+rVV10", "energy_of_the_equation_per_molecule_eV": {"rev-vdW-DF2": -1.34, "r²SCAN+rVV10": -1.22, "optB88-vdW": -1.32, "BEEF-vdW": -0.49}, "energy_per_area_in_rev-vdW-DF2_eV_per_nm²": -4.2, "change_of_work_function_eV": {"rev-vdW-DF2": -1.33, "r²SCAN+rVV10": -1.43, "optB88-vdW": -1.3, "BEEF-vdW": -1.13}, "change_of_moment_per_molecule_μB": {"rev-vdW-DF2": -1.0, "r²SCAN+rVV10": -0.3, "optB88-vdW": -1.0, "BEEF-vdW": -0.9}, "work_function_of_the_clean_slab_eV": {"rev-vdW-DF2": 5.23, "r²SCAN+rVV10": 5.12, "optB88-vdW": 5.24, "BEEF-vdW": 5.14}, "tilt_of_each_tail_degrees": [85, 2], "thickness_Å": 3.8, "each_molecule's_bonds_to_the_face_Å": ["C–Co 2.02, C–Co 2.06, O–Co 2.07, C–Co 2.10, O–Co 2.11, C–Co 2.12, C–Co 2.15, C–Co 2.19, C–Co 2.45", "O–Co 1.99, O–Co 2.00, O–Co 2.11"], "packings_relaxed_with_the_potential": 51, "doubts": ["Some of these results are doubtful; see the notes after them."], "notes_on_the_results": {"doubts": ["A ring has leant over, and binds the metal through its own carbons, so its values are unlike an upright layer's, which in BEEF-vdW is often the lower."]}}], "between_the_densities": {"molecules_per_nm²_with_the_lowest_energy_per_molecule": {"rev-vdW-DF2": 3.17, "r²SCAN+rVV10": 3.81, "optB88-vdW": 3.81, "BEEF-vdW": 4.76}, "one_density_is_within_0.05_eV_of_the_lowest_in_every_method": false, "energy_of_each_added_molecule_eV": {"from 3.17 to 3.81 per nm²": {"rev-vdW-DF2": -1.3, "r²SCAN+rVV10": -1.7, "optB88-vdW": -1.4, "BEEF-vdW": -0.3}, "from 3.81 to 4.76 per nm²": {"rev-vdW-DF2": 0.0, "r²SCAN+rVV10": -0.8, "optB88-vdW": -0.9, "BEEF-vdW": -1.4}}, "note": "An added molecule's energy is a small difference between two layers, which magnifies their errors several times."}, "structure_of_one_layer": {"molecules_per_nm²": 3.81, "cell_Å": [[-7.39, -4.267, 0.0], [1.232, -6.4, 0.0], [0.0, 0.0, 30.0]], "atoms_Å": ["Co -4.93 -7.11 1.00 held", "Co -3.69 -7.82 3.00 held", "Co -4.93 -7.12 5.02", "Co -3.74 -7.86 7.00", "Co -6.16 -4.98 1.00 held", "Co -4.93 -5.69 3.00 held", "Co -6.16 -4.99 5.01", "Co -4.90 -5.68 6.94", "Co -3.69 -4.98 1.00 held", "Co -2.46 -5.69 3.00 held", "Co -3.69 -4.98 5.02", "Co -2.48 -5.69 6.99", "Co -4.93 -2.84 1.00 held", "Co -3.69 -3.56 3.00 held", "Co -3.71 -9.24 5.01", "Co -3.72 -3.52 6.90", "Co -1.23 -4.98 1.00 held", "Co 0.00 -5.69 3.00 held", "Co -1.23 -4.97 5.06", "Co -0.01 -5.68 7.03", "Co -2.46 -2.84 1.00 held", "Co -1.23 -3.56 3.00 held", "Co -2.45 -2.84 5.03", "Co -1.28 -3.57 7.03", "Co -2.46 -7.11 1.00 held", "Co -2.46 -1.42 3.00 held", "Co -2.46 -7.12 5.05", "Co -1.23 -7.82 6.97", "Co 0.00 -2.84 1.00 held", "Co -6.16 -7.82 3.00 held", "Co -0.03 -2.84 5.03", "Co -6.18 -7.86 6.89", "Co -1.23 -0.71 1.00 held", "Co 0.00 -1.42 3.00 held", "Co 0.00 -7.10 5.04", "Co 0.08 -1.44 7.00", "Co -6.16 -9.24 1.00 held", "Co -6.16 -3.56 3.00 held", "Co -6.17 -9.26 5.02", "Co -4.93 -9.97 6.96", "O -1.46 -3.51 9.02", "C -1.23 -2.21 8.97", "C -2.34 -1.28 9.01", "C -2.06 0.14 9.02", "C -0.72 0.63 9.03", "C 0.38 -0.30 8.96", "C 0.13 -1.72 9.00", "H -3.27 -1.65 9.43", "H -2.84 0.82 9.37", "H -0.55 1.64 9.42", "H 1.37 0.04 9.27", "H 0.90 -2.40 9.38", "O -3.83 -6.46 8.46", "C -4.04 -6.42 9.80", "C -4.37 -7.59 10.50", "C -4.62 -7.54 11.87", "C -4.53 -6.32 12.56", "C -4.18 -5.16 11.86", "C -3.93 -5.20 10.49", "H -4.43 -8.53 9.93", "H -4.90 -8.45 12.40", "H -4.73 -6.29 13.63", "H -4.08 -4.21 12.40", "H -3.61 -4.30 9.94"]}, "run_times": ["rev-vdW-DF2 relaxation of a molecule in VASP, with the learned potential PET-MAD-S choosing the steps (13 atoms): 161 s on 32 vCPUs (AMD EPYC).", "single points of a molecule in VASP, in rev-vdW-DF2, optB88-vdW, BEEF-vdW (13 atoms): 359 s on 32 vCPUs (AMD EPYC).", "single points of a molecule in VASP, in r²SCAN+rVV10 (13 atoms): 249 s on 32 vCPUs (AMD EPYC).", "rev-vdW-DF2 relaxation of a molecule in VASP, with the learned potential PET-MAD-S choosing the steps (2 atoms): 160 s on 8 vCPUs (AMD EPYC).", "single points of a molecule in VASP, in rev-vdW-DF2, optB88-vdW, BEEF-vdW (2 atoms): 206 s on 8 vCPUs (AMD EPYC).", "single points of a molecule in VASP, in r²SCAN+rVV10 (2 atoms): 183 s on 8 vCPUs (AMD EPYC).", "search over packings with the learned potential PET-MAD-S and D3, 7 runs (56 to 72 atoms): 255 to 1,072 s each on 32 vCPUs (AMD EPYC, Intel Xeon).", "rev-vdW-DF2 relaxation in VASP, with the learned potential PET-MAD-S choosing the steps, 9 runs (56 to 72 atoms): 2,817 to 11,107 s each on 32 vCPUs (AMD EPYC, Intel Xeon).", "rev-vdW-DF2 relaxation in VASP, with the learned potential PET-MAD-S choosing the steps, 14 runs (24 to 48 atoms): 2,000 to 9,720 s each on 16 vCPUs (AMD EPYC, Intel Xeon).", "single points in VASP, in rev-vdW-DF2, optB88-vdW, BEEF-vdW, with spin, 10 runs (32 to 72 atoms): 3,643 to 8,773 s each on 32 vCPUs (AMD EPYC, Intel Xeon).", "single points in VASP, in r²SCAN+rVV10, with spin, 6 runs (32 to 72 atoms): 6,141 to 14,778 s each on 32 vCPUs (AMD EPYC).", "search over packings with the learned potential PET-MAD-S and D3, 2 runs (36 atoms): 196 to 248 s each on 16 vCPUs (AMD EPYC)."]}